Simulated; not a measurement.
{"series": "Ordered monolayers: R = undec-10-enyl; bare AlN(10-10); 2.59 molecules per nm²", "what_changes": "the head", "about": "These values are gathered from the members' own records, and the series may have further members that aren't given here. A pair of members is compared in the methods that have both. The methods disagree on it if two put it in opposite orders, each by more than any stated margin, and it's otherwise too close to tell if one is within that margin. Signs are counted likewise. A percentage is null where the mean size is within the margin. Agreement between methods doesn't show that they're right.", "quantities": [{"quantity": "the energy of the equation, per molecule, in eV", "methods_and_checks": ["Plane-wave PAW DFT in VASP 6.6.1, at 0 K with no vibrations. rev-vdW-DF2 relaxed the structures, and r²SCAN+rVV10, optB88-vdW and BEEF-vdW are single points on those. These calculations missed our marks against measured monolayers, as their changes of work function are off by 69 to 87%, mostly too negative, and their energies are unchecked. A second, harder search of 55 random layers found a packing over 0.1 eV lower for 3 of them, by up to 0.3 eV (16%). It moved their changes of work function, which depend strongly on the packing, by about 0.14 eV (12%) on average, and by up to 1.6 eV."], "members": [{"member": "R–COOH → RCOO* + H*", "rev-vdW-DF2": -5.26, "r²SCAN+rVV10": -5.58, "optB88-vdW": -5.74, "BEEF-vdW": -4.84}, {"member": "R–PO(OH)₂ → RPO₃H* + H*", "note": "Protons moved as it relaxed. In each cell the molecules have given 4 to the face, where by the equation they give 2. The values are of the relaxed structure.", "rev-vdW-DF2": -7.2, "r²SCAN+rVV10": -7.61, "optB88-vdW": -7.72, "BEEF-vdW": -6.84}, {"member": "R–SH → RS* + H*", "rev-vdW-DF2": -3.81, "r²SCAN+rVV10": -3.98, "optB88-vdW": -4.17, "BEEF-vdW": -3.47}], "agreement": {"margin": 0.1, "all methods": {"on_each_member's_sign": {"agree": 3, "disagree": 0}, "on_each_pair's_order": {"agree": 3, "disagree": 0}}, "r²SCAN+rVV10 against rev-vdW-DF2": {"on_each_member's_sign": {"agree": 3, "disagree": 0}, "on_each_pair's_order": {"agree": 3, "disagree": 0}, "mean_difference": -0.3, "mean_absolute_difference_as_percent_of_the_mean_size": 5.5, "mean_absolute_difference_in_changes_between_members_as_percent_of_their_mean_size": 7.1}, "optB88-vdW against rev-vdW-DF2": {"on_each_member's_sign": {"agree": 3, "disagree": 0}, "on_each_pair's_order": {"agree": 3, "disagree": 0}, "mean_difference": -0.453, "mean_absolute_difference_as_percent_of_the_mean_size": 8.4, "mean_absolute_difference_in_changes_between_members_as_percent_of_their_mean_size": 4.7}, "BEEF-vdW against rev-vdW-DF2": {"on_each_member's_sign": {"agree": 3, "disagree": 0}, "on_each_pair's_order": {"agree": 3, "disagree": 0}, "mean_difference": 0.373, "mean_absolute_difference_as_percent_of_the_mean_size": 6.9, "mean_absolute_difference_in_changes_between_members_as_percent_of_their_mean_size": 2.4}}}, {"quantity": "the change of work function, in eV", "methods_and_checks": ["Plane-wave PAW DFT in VASP 6.6.1, at 0 K with no vibrations. rev-vdW-DF2 relaxed the structures, and r²SCAN+rVV10, optB88-vdW and BEEF-vdW are single points on those. These calculations missed our marks against measured monolayers, as their changes of work function are off by 69 to 87%, mostly too negative, and their energies are unchecked. A second, harder search of 55 random layers found a packing over 0.1 eV lower for 3 of them, by up to 0.3 eV (16%). It moved their changes of work function, which depend strongly on the packing, by about 0.14 eV (12%) on average, and by up to 1.6 eV."], "members": [{"member": "R–COOH → RCOO* + H*", "rev-vdW-DF2": -1.19, "r²SCAN+rVV10": -1.19, "optB88-vdW": -1.19, "BEEF-vdW": -1.11}, {"member": "R–PO(OH)₂ → RPO₃H* + H*", "note": "Protons moved as it relaxed. In each cell the molecules have given 4 to the face, where by the equation they give 2. The values are of the relaxed structure.", "rev-vdW-DF2": 0.94, "r²SCAN+rVV10": 1.04, "optB88-vdW": 0.96, "BEEF-vdW": 1.1}, {"member": "R–SH → RS* + H*", "rev-vdW-DF2": -0.57, "r²SCAN+rVV10": -0.54, "optB88-vdW": -0.57, "BEEF-vdW": -0.49}], "agreement": {"margin": 0.3, "all methods": {"on_each_member's_sign": {"agree": 3, "disagree": 0}, "on_each_pair's_order": {"agree": 3, "disagree": 0}}, "r²SCAN+rVV10 against rev-vdW-DF2": {"on_each_member's_sign": {"agree": 3, "disagree": 0}, "on_each_pair's_order": {"agree": 3, "disagree": 0}, "mean_difference": 0.0433, "mean_absolute_difference_as_percent_of_the_mean_size": 4.8, "mean_absolute_difference_in_changes_between_members_as_percent_of_their_mean_size": 4.7}, "optB88-vdW against rev-vdW-DF2": {"on_each_member's_sign": {"agree": 3, "disagree": 0}, "on_each_pair's_order": {"agree": 3, "disagree": 0}, "mean_difference": 0.00667, "mean_absolute_difference_as_percent_of_the_mean_size": 0.7, "mean_absolute_difference_in_changes_between_members_as_percent_of_their_mean_size": 0.9}, "BEEF-vdW against rev-vdW-DF2": {"on_each_member's_sign": {"agree": 3, "disagree": 0}, "on_each_pair's_order": {"agree": 3, "disagree": 0}, "mean_difference": 0.107, "mean_absolute_difference_as_percent_of_the_mean_size": 11.9, "mean_absolute_difference_in_changes_between_members_as_percent_of_their_mean_size": 3.8}}}]}